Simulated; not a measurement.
{"formula": "Cd2GeP4", "space_group": "Pnma", "property": "Seebeck coefficient against doping and temperature", "of": {"carriers": "holes"}, "method": {"name": "Boltzmann equation at a constant relaxation time, on r²SCAN's bands with spin–orbit coupling", "program": "The DFT code and BoltzTraP2 26.3.1", "known_error": "In our tests on 18 doped crystals with gaps under 1 eV in r²SCAN, it missed 76 measured coefficients by 24 μV/K in the median, and nine in ten by under 100. Our checks add no k-points between the lines that a note describes, so a value can occasionally be off by several times what they show, above all where many bands cross near an edge, as in a supercell."}, "notes": ["Each mass is that of one parabolic band with as many holes and the same conductivity or Seebeck coefficient. Those are of the holes alone, and count the undoped crystal's own among them.", "The values without an axis are for grains of all orientations side by side.", "While one sign of carrier conducts, the coefficient depends on how the relaxation time changes with energy, and not on its length. The second set of values has scattering in proportion to the density of states, which in doped crystals missed measurements by more, nearly always falling short, and sometimes had the wrong sign.", "The highest power factor is sought among the dopings of 10¹⁷ to 10²¹ per cm³ that give the coefficient the carriers' own sign, and leave the Fermi level within 0.5 eV of the gap.", "Doping only moves the Fermi level in the static crystal's bands, which is crude at 10²¹ per cm³. Phonon drag and polarons are left out, and whether the crystal can be so doped or so heated isn't calculated."], "caution": "Some of these results are doubtful; see the notes after them.", "structure": {"cell": {"a": 7.056, "b": 7.043, "c": 12.35}, "sites": [["Cd", "8d", 0.0914, 0.0185, 0.1331], ["Ge", "4c", 0.418, 0.25, 0.9206], ["P", "4c", 0.0959, 0.25, 0.4168], ["P", "4c", 0.0992, 0.25, 0.9621], ["P", "8d", 0.0433, 0.5151, 0.6708]], "relaxed_in": "r²SCAN", "starting_structure": "a guess, made by putting other elements into another crystal's structure, and relaxing or resizing it with learned potentials"}, "values": {"net_doping_per_cm3": [1e+18, 1e+19, 1e+20, 1e+21], "seebeck_coefficient_microvolt_per_K": {"300 K": [493, 300, 131, 42], "600 K": [593, 397, 208, 74], "900 K": [344, 448, 261, 101]}, "seebeck_coefficient_with_scattering_by_density_of_states_microvolt_per_K": {"300 K": [417, 228, 97, 6], "600 K": [528, 333, 154, 24], "900 K": [327, 382, 196, 46]}, "seebeck_coefficient_by_axis_microvolt_per_K": {"a": {"300 K": [538, 341, 146, 44], "600 K": [613, 415, 219, 78], "900 K": [501, 462, 270, 104]}, "b": {"300 K": [468, 278, 126, 66], "600 K": [591, 397, 217, 102], "900 K": [-37, 454, 285, 127]}, "c": {"300 K": [459, 267, 110, null], "600 K": [563, 366, 183, null], "900 K": [391, 416, 228, 65]}}, "conductivity_over_relaxation_time_1e18_per_ohm_m_s": {"300 K": [0.043, 0.42, 4.2, 38], "600 K": [0.042, 0.42, 4.1, 36], "900 K": [0.063, 0.4, 3.9, 34]}, "conductivity_over_relaxation_time_by_axis_1e18_per_ohm_m_s": {"a": {"300 K": [0.052, 0.54, 6.8, 68], "600 K": [0.065, 0.66, 6.9, 66], "900 K": [0.094, 0.67, 6.8, 62]}, "b": {"300 K": [0.021, 0.2, 1.8, 21], "600 K": [0.018, 0.18, 1.8, 20], "900 K": [0.045, 0.19, 1.8, 20]}, "c": {"300 K": [0.054, 0.52, 4.1, null], "600 K": [0.041, 0.41, 3.7, null], "900 K": [0.05, 0.34, 3.2, 20]}}, "undoped_seebeck_coefficient_microvolt_per_K": {"600 K": -170, "900 K": -87}, "undoped_seebeck_coefficient_with_scattering_by_density_of_states_microvolt_per_K": {"600 K": -109, "900 K": -44}, "undoped_seebeck_coefficient_by_axis_microvolt_per_K": {"a": {"600 K": null, "900 K": 208}, "b": {"600 K": -652, "900 K": -452}, "c": {"600 K": null, "900 K": 22}}, "undoped_conductivity_over_relaxation_time_1e18_per_ohm_m_s": {"600 K": 0.0017, "900 K": 0.051}, "undoped_conductivity_over_relaxation_time_by_axis_1e18_per_ohm_m_s": {"a": {"600 K": 0.0019, "900 K": 0.059}, "b": {"600 K": 0.0019, "900 K": 0.058}, "c": {"600 K": 0.0012, "900 K": 0.036}}, "undoped_carriers_of_each_sign_per_cm3": {"600 K": 1.6e+16, "900 K": 5.6e+17}, "fermi_level_below_the_valence_band_top_eV": {"300 K": [-0.08, -0.01, 0.08, 0.31], "600 K": [-0.22, -0.09, 0.04, 0.3], "900 K": [-0.36, -0.2, -0.01, 0.28]}, "conductivity_mass_in_electron_masses": {"300 K": [0.66, 0.67, 0.67, 0.75], "600 K": [0.68, 0.68, 0.68, 0.78], "900 K": [0.71, 0.71, 0.72, 0.83]}, "seebeck_mass_in_electron_masses": {"300 K": [1.0, 1.0, 1.1, 1.4], "600 K": [1.1, 1.1, 1.1, 1.3], "900 K": [1.1, 1.1, 1.1, 1.2]}, "highest_power_factor_over_relaxation_time_1e10_W_per_m_K2_s": {"300 K": 7.3, "600 K": 22, "900 K": 38}, "doping_at_that_power_factor_per_cm3": {"300 K": 1e+20, "600 K": 5e+20, "900 K": 5e+20}, "seebeck_coefficient_at_that_power_factor_microvolt_per_K": {"300 K": 134, "600 K": 103, "900 K": 140}, "gap_of_these_bands_eV": 0.86}, "ground_state": {"method": "r²SCAN", "program": "dft", "energy_above_hull_meV_per_atom": 31, "magnetic_order": "none"}, "notes_on_the_results": {"notes": ["The undoped crystal's own electrons and holes change the coefficient by 10 μV/K or more up to 10¹⁸ per cm³ at 900 K, and the second set's often at heavier doping and lower temperature too. Those values hang on the gap, and on giving electrons and holes the same relaxation time. r²SCAN usually makes a gap too narrow. HSE06 gives these bands a gap of 1.26 eV.", "The bands have a gap of 0.86 eV, against a gap of 0.86 eV without spin–orbit coupling.", "The sums count the calculated bands' states within 1.2 eV of the band edges, with BoltzTraP2's limit on the Fermi function's argument (fd._FD_XMAX) set to 60. For the second set, our script finds the mean squared velocity at each energy in bins of 0.005 meV, on up to eight randomly shifted k-meshes.", "BoltzTraP2 interpolated the bands from 897 k-points that symmetry leaves distinct, and misses further points near the edges by about 2 meV. The crystal's lattice planes lie up to 12.4 Å apart, so each k-point near a band edge was put on a line of 16 across the zone, at right angles to those planes. As a check, the sums were repeated with lines of half as many, and with a Fourier series that is smoother from one line to the next, each time with other random shifts. That changes the given tables of Seebeck coefficients and conductivities by 5% or less, with a coefficient's size taken as at least 86 μV/K and at most 500. Any that it changes by over 5%, or doesn't give, is null, as is an axis's coefficient wherever its conductivity is. So is any mass or power factor that rests on one, or itself changes by over 10%, or whose best doping isn't settled.", "The undoped values hang on the gap, and the coefficient above all on the assumption that electrons and holes have the same relaxation time. At 600 K they hold only for a perfect crystal, since a real one's defects can outnumber so few carriers. At 300 K so few carriers cross the gap that they aren't given.", "The remaining notes are on the crystal's structure and ground state.", "At its size, the gap in r²SCAN is typically 20 to 40% too narrow, by our tests, and can be under half the real one."]}, "run_times": {"this_property": ["r²SCAN+SOC single point with band energies, 5 runs (28 atoms, 36 k-points): from 35 s (bands at 22 k-points) to 4.8 min (bands at 100 k-points) on 16 vCPUs, summing to 12 min.", "r²SCAN+SOC single point with band energies, 5 runs (28 atoms, 36 k-points): from 2.2 min (bands at 120 k-points) to 8.7 min (bands at 121 k-points) on 16 vCPUs (Intel Xeon), summing to 28 min.", "BoltzTraP2, band interpolation and Boltzmann transport, 3 runs (28 atoms, 15 bands): from 15 s to 20 s (both of those: 897 irreducible k-points) on 4 vCPUs (AMD EPYC), summing to 51 s.", "Together these used 11 vCPU-hours."]}}